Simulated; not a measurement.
{"film": "amorphous InGaZnO₄ (cooled at 270 K/ps)", "defect": "one added O", "series": "Added O atoms in amorphous InGaZnO₄ (cooled at 270 K/ps), from site to site", "method": "Plane-wave PAW DFT in our DFT code, at the one k-point (¼, ¼, ¼) and at the film's own fixed lattice. r²SCAN found the structures, with the middle of a smooth cutoff at 330 eV in the searches and then at 540 eV. HSE06, DD-PBE0 and HISS are single points at those structures, at 510 eV. DD-PBE0 has 1/ε∞ = 0.279 of exact exchange, by the film's calculated ε∞, and HISS is a double range-separated hybrid. An even number of electrons was relaxed without spin, and then tested for a lower magnetic state in r²SCAN, but in the hybrids only at a peroxide's saddles with a narrow gap. \"HSE06, relaxed\" is no single point, but has each structure converged again in HSE06. At each charge DFT relaxed starting structures about the site. Where a first round of those gave a form of the wanted sort, with an even number of electrons, a learned potential proposed more. The lowest form of that sort was taken, which needn't be the lowest in the cell. Where hops were searched, it then settled, step by step, into any lower minimum that it reaches with its charge kept, either over less than 0.2 eV or, if that minimum is no hop away, by a way no higher than its lowest hop. The film wasn't annealed about it. At −2 the added O is an oxide ion like the rest, and is taken to be the one that is left over when all O are matched to the perfect film's sites by the least movement. At 0 two O are bonded, as a peroxide. The first starts lay within about 3.5 Å of the chosen O, and were followed wherever they relaxed to. The charge −1, which has one hole within 4.2 Å of the added O, was searched from their forms. A single hole counts as trapped if two atoms have at least 0.45 of its spin in r²SCAN, by Hirshfeld's moments. r²SCAN tends to spread a hole, and to distort the film too little about it. It may find none where a hybrid would, and the hybrids' single points may bind one too weakly. That, or a missed form, would make the correlation energy U too low. So a hole was also relaxed in HSE06 directly, with the metals pushed back from one O near the defect, and the spin set there. It began from r²SCAN's lowest minimum, or from the form with no hole, and r²SCAN's starts may include its result. In \"HSE06, relaxed\", levels and comparisons between sites take the lower of the two forms, unless that hole went over 4.2 Å away. Where it's over 0.1 eV the lower, those comparisons leave out the other methods' values that involve this charge, as a film's means always do. They leave out those values in every method where HSE06's hole didn't stay at the defect, and r²SCAN's lies over 0.2 eV above one that spread or went elsewhere. A hop moves the defect by over 1.5 Å, or changes which anions are bonded to each other. It keeps its charge all the way, and in r²SCAN has a barrier back of at least 0.15 eV. Ways on which the charge leaves for a band weren't aimed at, and don't count. An oxide ion often moves by pushing on the next, so any O within 3 Å of it may make that move. But where the spare's own place moves no more than 1.5 Å, it's called a rearrangement, and isn't ranked among the ion's hops. A peroxide's paths were searched without spin, so a lower one on which its two holes part would be missed. A hop's barrier is r²SCAN's highest saddle over the start, with no zero-point energy or correction for images. Where it has several, those within 0.1 eV of that one were tested too, and some lower ones, as where its prefactor is large. So was every saddle at which a peroxide's bond is over 1.6 Å long, or shared with a third O, as the hybrids raise those. Its rate adds the waiting time over any of them that lengthens the wait by a quarter or more in some method. An untested one may still be the slowest. A rate is along that one way, and counts no time in any minimum but the start. A hop's end may fall further. A single hop may be undone, so these aren't the activation energies of diffusion. Climbing-image nudged elastic bands (NEBs) ran towards the likeliest neighbouring minima. A saddle was sought at each hump, and any that converged was relaxed down both sides, until saddles, or NEBs with no hump, joined the two ends, or a few rounds had run. The lowest hops found are given, with each sort of end in turn. Rates are from harmonic transition-state theory with quantum modes and no thermal expansion, times Skodje and Truhlar's tunnelling factor for a parabolic barrier. A prefactor is one saddle's rate divided by exp(−barrier/kT), so it includes the zero-point energy, which the barrier leaves out. Every method's rate has r²SCAN's prefactor, in which any other mode within 15 cm⁻¹ of zero counts as 15. The modes are the whole cell's, at the lower cutoff. Structures and charges are r²SCAN's. A way that was still unjoined after a few rounds of NEBs was dropped, unless those put it under every joined hop, in which case more were run. In, Ga and Zn count as bonded to O, F or N within 2.65, 2.35 and 2.5 Å, and to Cl within 0.35 more. Two anions are bonded within 2.1 Å, or 2.3 with Cl. A metal's count of O leaves out an added O₂. Its bond to O is broken or made if it passes that length by 0.15 Å on both sides.", "film's_making": "The film is modelled by 8 cubic, periodic and stoichiometric cells of 168 atoms, with no surface and no hydrogen of their own. A learned potential cooled each from a melt, at 270 K/ps from 1,900 to 700 K, at no pressure. r²SCAN relaxed the cells to zero pressure, though a cube keeps a shear stress of about 1 GPa, and aged them: it put a vacancy (neutral, and +2) or a proton at each O, or a hydride beside each metal atom, relaxed, undid that and relaxed again, and kept any form that was over 0.04 eV lower with no O–O or metal–metal bond. A wider search can still find lower ones. A sputtered or ALD film isn't made so, and its structure may differ.", "known_errors": "At 14 sites of seven such defects in two compositions, r²SCAN's search was repeated with about twice the starts and paths. Two, of F and Cl in an O's place, found lower starts and hadn't ended. Of the others' 14 lowest barriers, eight stayed within 0.05 eV, and six fell, by 3 to 23%, so a lower hop is often missed. Converged again in cells four times as large, in r²SCAN at the lower cutoff, 13 barriers moved by 0.06 eV (root mean square; 4% of their mean), and one of them by about 20%. Another, which moves 26 atoms, didn't converge there. At the same structures, 94 r²SCAN barriers, none of them O₂'s, differed in VASP by 0.05 eV (root mean square; 4% of their mean), and the oxide ion's by 9%. Against the RPA at the same structures, 131 barriers of F, Cl, N₂ and the oxide ion differed by 8% in r²SCAN, 4% in HSE06, 5% in DD-PBE0 and 14% in HISS (root mean squares, over their mean of 1.3 eV). But 31 of a peroxide were on average 5% under the RPA's in r²SCAN, and 28% over it in HSE06, 33% in DD-PBE0 and 55% in HISS. These defects' prefactors weren't tested, and nor was the harmonic approximation.", "lab_check": "We know of no measured barrier or rate that is surely this defect's, so these values are unchecked.", "cell": {"atoms": "In24 Ga24 Zn24 O96", "side_Å": 12.91, "film's_density_g/cm³": 5.75}, "site": "cell 5, site 122, an O that was chosen at random, apart from its cell's others, though its defect then led to a lower form of the cell", "charges": [{"charge": "−2", "start": {"it_is": "an oxide ion", "its_anions": [{"atom": "O", "its_metals_(and_how_many_O_each_has)": "Zn at 1.92 Å (4 O), Zn at 1.96 Å (4 O), Zn at 2.04 Å (5 O), In at 2.19 Å (6 O)", "Bader_charge_e": -1.29}]}, "search": "43 relaxations at neighbouring places, 21 NEBs and 26 saddles, some of which may be the same", "hops": [{"hop": "the spare oxide ion moves on", "the_spare's_place_moves,_whichever_O_takes_it,_by_Å": 3.29, "saddles_on_the_way": 4, "film's_change": {"furthest_move": "O by 2.05 Å", "move_over_0.5_Å": "7 O, 3 Zn and 1 Ga", "bonds_broken": "2 In–O, 2 Ga–O and 4 Zn–O", "bonds_made": "2 In–O, 3 Ga–O and 4 Zn–O"}, "saddle": {"its_unstable_mode_moves_most": "Zn", "moving_O's_metals": "Ga at 1.82 Å (5 O), Zn at 1.99 Å (4 O), In at 2.06 Å (6 O)", "atoms_within_3.5_Å_of_the_moving_O_xyz": "O 0.00 0.00 0.00; Ga -0.19 -1.34 1.21; Zn -1.70 1.02 -0.19; In 1.31 0.90 -1.31; O -0.78 1.74 -1.87; O -0.76 -2.53 -0.55; Zn -0.52 -1.62 -2.12; O 0.07 -0.38 2.84; O -1.36 2.16 1.36; O 1.34 -2.47 1.28; O 2.95 -0.58 -0.74; O 1.15 -0.79 -2.80; O -3.19 -0.16 -0.17; O -1.81 -2.13 1.77; O 2.46 2.28 -0.12; In -0.15 1.63 2.93", "imaginary_wavenumber_cm⁻¹": 50}, "end": {"it_is": "an oxide ion", "its_anions": [{"atom": "O", "its_metals_(and_how_many_O_each_has)": "Zn at 2.02 Å (4 O), Ga at 2.03 Å (5 O), In at 2.15 Å (6 O)", "Bader_charge_e": -1.3}]}, "end_over_the_start_eV": {"r²SCAN": 0.29, "HSE06": 0.47, "DD-PBE0": 0.53, "HISS": 0.79, "HSE06, relaxed": 0.47}, "barrier_eV": {"r²SCAN": 0.47, "HSE06": 0.63, "DD-PBE0": 0.68, "HISS": 0.9, "HSE06, relaxed": 0.63}, "barrier's_range_across_methods": {"eV": 0.42, "percent_of_their_mean": 64}, "zero-point_change_eV": -0.08, "other_saddles_that_slow_it": [{"over_r²SCAN's_highest_eV": {"r²SCAN": -0.01, "HSE06": 0.0, "DD-PBE0": 0.0, "HISS": 0.03}, "imaginary_wavenumber_cm⁻¹": 68, "zero-point_change_eV": -0.09, "prefactor_THz": {"100 °C": 390.0, "250 °C": 280.0, "400 °C": 240.0}}, {"over_r²SCAN's_highest_eV": {"r²SCAN": -0.08, "HSE06": -0.18, "DD-PBE0": -0.21, "HISS": -0.38}, "imaginary_wavenumber_cm⁻¹": 112, "zero-point_change_eV": -0.02, "prefactor_THz": {"100 °C": 29.0, "250 °C": 28.0, "400 °C": 28.0}}, {"over_r²SCAN's_highest_eV": {"r²SCAN": -0.12, "HSE06": -0.18, "DD-PBE0": -0.21, "HISS": -0.29}, "imaginary_wavenumber_cm⁻¹": 93, "zero-point_change_eV": -0.05, "prefactor_THz": {"100 °C": 56.0, "250 °C": 47.0, "400 °C": 44.0}}], "rates": {"100 °C": {"prefactor_THz": 570.0, "log10_of_the_rate_per_second": {"r²SCAN": 7.7, "HSE06": 5.8, "DD-PBE0": 5.2, "HISS": 1.9, "HSE06, relaxed": 5.8}, "range_in_decades": 5.9}, "250 °C": {"prefactor_THz": 420.0, "log10_of_the_rate_per_second": {"r²SCAN": 9.3, "HSE06": 8.1, "DD-PBE0": 7.6, "HISS": 5.3, "HSE06, relaxed": 8.0}, "range_in_decades": 4.0}, "400 °C": {"prefactor_THz": 370.0, "log10_of_the_rate_per_second": {"r²SCAN": 10.2, "HSE06": 9.3, "DD-PBE0": 9.0, "HISS": 7.2, "HSE06, relaxed": 9.3}, "range_in_decades": 2.9}}, "notes": ["Its rates count the other saddles given too, while the barrier and the prefactor beside them are those of r²SCAN's highest alone. A height over it is from single points at both saddles, as the search left them, with spin tested only at a narrow gap. Relaxed HSE06 takes HSE06's."]}, {"hop": "the spare oxide ion moves on", "the_spare's_place_moves,_whichever_O_takes_it,_by_Å": 6.62, "saddles_on_the_way": 2, "film's_change": {"furthest_move": "O by 2.56 Å", "move_over_0.5_Å": "6 O and 1 Zn", "bonds_broken": "2 In–O, 1 Ga–O and 6 Zn–O", "bonds_made": "3 In–O, 1 Ga–O and 6 Zn–O"}, "saddle": {"its_unstable_mode_moves_most": "O", "moving_O's_metals": "Zn at 1.88 Å (4 O), Zn at 1.93 Å (4 O), In at 2.10 Å (6 O)", "atoms_within_3.5_Å_of_the_moving_O_xyz": "O 0.00 0.00 0.00; Zn 0.70 -1.44 0.99; Zn 0.57 -0.86 -1.64; In -1.13 1.74 0.34; O 2.11 -1.61 -0.58; O -2.72 0.18 0.03; Zn -2.12 -1.08 1.51; O 0.29 1.94 2.05; O -0.46 -0.98 2.67; O -0.62 2.39 -1.64; O -1.04 -2.01 -1.94; Zn 3.23 -0.07 -0.36; Ga 0.08 0.68 3.33; O 0.42 -3.34 0.76; O 0.98 -0.02 -3.31; In -2.91 -1.08 -1.56", "imaginary_wavenumber_cm⁻¹": 43}, "end": {"it_is": "an oxide ion", "its_anions": [{"atom": "O", "its_metals_(and_how_many_O_each_has)": "Ga at 1.94 Å (5 O), Zn at 2.03 Å (5 O), In at 2.10 Å (7 O), In at 2.31 Å (6 O)", "Bader_charge_e": -1.29}]}, "end_over_the_start_eV": {"r²SCAN": -0.09, "HSE06": -0.01, "DD-PBE0": -0.02, "HISS": -0.08, "HSE06, relaxed": -0.01}, "barrier_eV": {"r²SCAN": 0.48, "HSE06": 0.47, "DD-PBE0": 0.44, "HISS": 0.3, "HSE06, relaxed": 0.47}, "barrier's_range_across_methods": {"eV": 0.18, "percent_of_their_mean": 41}, "zero-point_change_eV": 0.04, "rates": {"100 °C": {"prefactor_THz": 1.8, "log10_of_the_rate_per_second": {"r²SCAN": 5.7, "HSE06": 5.9, "DD-PBE0": 6.3, "HISS": 8.1, "HSE06, relaxed": 5.9}, "range_in_decades": 2.4}, "250 °C": {"prefactor_THz": 2.4, "log10_of_the_rate_per_second": {"r²SCAN": 7.7, "HSE06": 7.9, "DD-PBE0": 8.2, "HISS": 9.4, "HSE06, relaxed": 7.9}, "range_in_decades": 1.7}, "400 °C": {"prefactor_THz": 2.7, "log10_of_the_rate_per_second": {"r²SCAN": 8.8, "HSE06": 8.9, "DD-PBE0": 9.2, "HISS": 10.2, "HSE06, relaxed": 8.9}, "range_in_decades": 1.3}}}], "barriers_of_the_other_hops_that_were_found,_in_r²SCAN_at_the_lower_cutoff_eV": [0.94], "notes": ["While its hops were searched, it settled 0.30 eV under the first search's lowest form, in r²SCAN, and they start from there.", "r²SCAN's search also met a minimum 0.37 eV under the start, with the defect 4.6 Å away and 8 of the atoms moved by over 0.5 Å."]}, {"charge": "0", "start": {"it_is": "a peroxide ion", "bonds": ["O–O at 1.474 Å"], "its_anions": [{"atom": "O", "its_metals_(and_how_many_O_each_has)": "Zn at 2.00 Å (4 O), In at 2.09 Å (5 O)", "Bader_charge_e": -0.67}, {"atom": "O", "its_metals_(and_how_many_O_each_has)": "In at 2.12 Å (6 O), Zn at 2.27 Å (5 O), Zn at 2.32 Å (5 O)", "Bader_charge_e": -0.71}]}, "search": "36 relaxations at neighbouring places, 23 NEBs and 29 saddles, some of which may be the same", "hops": [{"hop": "the O–O bond passes to another pair of O", "saddles_on_the_way": 1, "film's_change": {"furthest_move": "O by 1.30 Å", "move_over_0.5_Å": "4 O, 1 Zn and 1 Ga", "bonds_broken": "2 In–O, 1 Ga–O and 3 Zn–O", "bonds_made": "1 In–O and 1 Ga–O"}, "saddle": {"its_unstable_mode_moves_most": "O", "bonds": ["O–O at 1.989 Å", "O–O at 1.941 Å"], "its_anions": [{"atom": "O", "its_metals_(and_how_many_O_each_has)": "Zn at 1.98 Å (4 O), In at 2.07 Å (5 O)", "Bader_charge_e": -0.65}, {"atom": "O", "its_metals_(and_how_many_O_each_has)": "Zn at 1.97 Å (4 O), Zn at 1.99 Å (4 O), In at 2.07 Å (5 O)", "Bader_charge_e": -1.04}, {"atom": "O", "its_metals_(and_how_many_O_each_has)": "In at 2.12 Å (6 O), Zn at 2.25 Å (5 O), In at 2.25 Å (5 O)", "Bader_charge_e": -1.0}], "moving_O's_metals": "Zn at 1.98 Å (4 O), In at 2.07 Å (5 O)", "atoms_within_3.5_Å_of_the_moving_O_xyz": "O 0.00 0.00 0.00; O 0.60 -1.27 -1.34; Zn -0.32 -1.53 1.20; O -0.96 1.51 0.87; In -1.24 -0.01 -1.66; O 1.87 1.70 1.61; O 2.30 1.19 -1.57; O 1.21 -1.92 2.26; O -1.48 1.99 -2.04; O -2.09 -1.00 2.22; Zn 0.34 2.91 1.37; Ga 2.93 1.46 0.13; O -1.42 -2.95 0.32; In 2.63 -0.90 -1.79; O -3.13 -0.70 -0.88; Zn -2.22 2.47 -0.33; In -1.78 1.08 2.72; Zn 2.77 -0.99 1.84", "imaginary_wavenumber_cm⁻¹": 330}, "end": {"it_is": "a peroxide ion", "bonds": ["O–O at 1.477 Å"], "its_anions": [{"atom": "O", "its_metals_(and_how_many_O_each_has)": "Zn at 2.02 Å (4 O), In at 2.17 Å (5 O)", "Bader_charge_e": -0.65}, {"atom": "O", "its_metals_(and_how_many_O_each_has)": "Zn at 2.06 Å (4 O), In at 2.15 Å (5 O), Zn at 2.15 Å (4 O)", "Bader_charge_e": -0.73}]}, "end_over_the_start_eV": {"r²SCAN": -0.16, "HSE06": -0.21, "DD-PBE0": -0.23, "HISS": -0.34, "HSE06, relaxed": -0.21}, "barrier_eV": {"r²SCAN": 0.82, "HSE06": 1.24, "DD-PBE0": 1.31, "HISS": 1.57, "HSE06, relaxed": 1.23}, "barrier's_range_across_methods": {"eV": 0.75, "percent_of_their_mean": 61}, "zero-point_change_eV": -0.04, "rates": {"100 °C": {"prefactor_THz": 36.0, "log10_of_the_rate_per_second": {"r²SCAN": 2.5, "HSE06": -3.1, "DD-PBE0": -4.2, "HISS": -7.7, "HSE06, relaxed": -3.0}, "range_in_decades": 10.2}, "250 °C": {"prefactor_THz": 31.0, "log10_of_the_rate_per_second": {"r²SCAN": 5.6, "HSE06": 1.6, "DD-PBE0": 0.8, "HISS": -1.7, "HSE06, relaxed": 1.7}, "range_in_decades": 7.2}, "400 °C": {"prefactor_THz": 29.0, "log10_of_the_rate_per_second": {"r²SCAN": 7.3, "HSE06": 4.2, "DD-PBE0": 3.6, "HISS": 1.7, "HSE06, relaxed": 4.3}, "range_in_decades": 5.6}}}], "barriers_of_the_other_hops_that_were_found,_in_r²SCAN_at_the_lower_cutoff_eV": [1.19, 1.38, 1.42, 1.59], "notes": ["r²SCAN's search also met a minimum 0.20 eV under the start, with the defect 3.4 Å away and 4 of the atoms moved by over 0.5 Å.", "In r²SCAN, HSE06, DD-PBE0, HISS and relaxed HSE06, another charge's lowest form lies under the top of every hop that was found, so it may sooner change its charge in a film that has free electrons. Doing so in place may take more."]}], "note_on_the_runs": "A run of rough relaxations has up to four, with the time of all and the steps of the longest.", "run_times": ["rough r²SCAN relaxations of a search, in our DFT code, 21 runs (169 atoms): 267 to 2,360 s each on 4 vCPUs (AMD EPYC, Intel Xeon).", "rough r²SCAN bands, with their saddles and descents, in our DFT code, 44 runs (169 atoms): 485 to 6,365 s each on 4 vCPUs (AMD EPYC, Intel Xeon).", "r²SCAN saddle search and single point, in our DFT code, 3 runs (169 atoms): 207 to 463 s each on 8 vCPUs (AMD EPYC).", "single points in HSE06, DD-PBE0, HISS, with the search for lower states, in our DFT code, 6 runs (169 atoms): 41 to 56 s each on one H100.", "HSE06 saddle search and single point, in our DFT code, 3 runs (169 atoms): 27 to 44 s each on one H100.", "r²SCAN relaxation and single point, in our DFT code, 3 runs (169 atoms): 200 to 579 s each on 8 vCPUs (AMD EPYC, Intel Xeon).", "HSE06 relaxation and single point, in our DFT code, 3 runs (169 atoms): 23 to 29 s each on one H100.", "the whole cell's rough r²SCAN force constants, by finite differences, in our DFT code, 8 runs (169 atoms): 179 to 218 s each on one H100.", "single points in r²SCAN, HSE06, DD-PBE0, HISS, with the search for lower states, in our DFT code, 4 runs (169 atoms): 41 to 59 s each on one H100."]}